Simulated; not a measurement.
{"material": "Cmcm Y₃Ge₄(001) on C2/c Nb₂O₅(100)", "family": "metals on semiconductors and insulators", "design": {"substrate": "Nb2O5", "film": "Y3Ge4", "fit": 1}, "method": "One abrupt interface between two stoichiometric slabs in vacuum, at 0 K, with the film strained to the substrate. Indices are on the axes of each space group's standard setting. Each crystal was relaxed beforehand in r²SCAN+rVV10 in VASP. The learned potential PET-MAD ranked its faces and endings, and with D3 chose the arrangement, and but for magnetic metals and some other magnets set the film's thinning and inner displacements and each slab's far face, which DFT holds as they are. r²SCAN+rVV10 in our DFT code (PAW, 480 eV, dipole correction) relaxed up to 6 Å on each side of the interface, and the same atoms of each slab alone, for up to three pairs of endings. The values are those of the pair with the highest work of separation less the cost of its two cuts, which is the potential's less what the bare slabs gain in DFT. Band edges are those of the unstrained bulk crystals in HSE06, plus any spin–orbit shift from r²SCAN in VASP, lined up by the atoms' potentials in each slab's middle, and followed to the interface along any field there.", "check_against_measurements": {"summary": "The barriers were compared with published measurements on 249 pairs, whatever face was measured and with a pair's two barriers related by its measured gap, and were 0.45 eV off for electrons and 0.53 for holes (root mean square), with the largest misses on wide gaps. Their differences between two substrates under one metal beat predicting none, though for electrons only narrowly without the gaps of over 5 eV, but those between two metals on one substrate didn't: they were 0.44 eV off against 0.38, though 70% of those measured at 0.2 eV or more had the right sign. The works were compared with those of 62 pairs, mostly from liquid drops on ceramics or glass and then raised by 28% (the median by which the solid metals' calculated surface energies exceed their liquids' measured surface tensions), and were 0.76 J/m² too high on average, most of all on nitrides, SiC and diamond, and their differences were worse than predicting none (1.04 against 0.54 J/m²). The dipole is unchecked. Where two metals' barriers were calculated to differ by 0.65 eV or more, the measured difference was typically a third of that, so a ranking of metals is the calculation's, and may not hold in real contacts. The 25 electron barriers that were calculated at 0.6 eV or less, with 1.5 eV or more for holes, were 0.5 eV too low on average. About a fifth of the library was added after this comparison: most of its magnets, ordered alloys and semimetals, every crystal of over 24 atoms, and those with Pr, Nd or a noble gas. Eleven electron barriers with those metals, seven of them Cr's, were then 0.77 eV off, or 0.43 without Cr on BN, which was 2.2 eV too low. Three more were stopped unfinished.", "properties": {"electron barrier": {"bar": "missed, with an error in a change of substrate of 0.63 eV, against a bar of 0.40 and 1.31 for predicting no change", "least_change_taken_as_resolved": "0.65 eV"}, "hole barrier": {"bar": "missed, with an error in a change of substrate of 0.80 eV, against a bar of 0.40 and 1.71 for predicting no change", "least_change_taken_as_resolved": "0.8 eV"}}, "failed": {"a barrier's change between two metals on one substrate": "an error of 0.44 eV, against a bar of 0.40 and 0.38 for predicting no change", "work of separation": "an error in a change of 1.04 J/m², against a bar of 0.45 and 0.54 for predicting no change"}}, "known_limit": "Against measurements of liquid metals on crystals with a gap, this method's works of separation did worse than predicting no change. They are those of ideal, clean faces, and can be many times the measured ones, above all on diamond, SiC and nitrides. Our DFT code often warns that a k-mesh, which is shifted off Γ, lacks the crystal's symmetry. For 107 bulk crystals with that warning, the HSE06 gaps were within 0.1 eV of VASP's. Its effect on the slabs is untested.", "warnings": ["Nothing tests how far the two crystals would react in time, or whether this interface could be grown. Other faces, endings or oxygen contents can give very different values."], "caution": "Some of these results are doubtful; see the notes after them.", "substrate": {"formula": "Nb2O5", "space_group": "C2/c", "lattice_lengths_A": [12.77, 4.868, 5.545], "face": "(100)", "cells_in_the_ending": 1, "outer_planes_before_relaxing": "O₂, Nb₂ at 0.8 Å, O₂ at 1.2 Å, O₂ at 2.5 Å", "on_the_relaxed_bare_face": "each element's outermost atom lies at a depth of 0.0 Å for O and 0.9 Å for Nb", "hse06_gap_eV": 4.11, "r2scan_rvv10_gap_without_spin_orbit_coupling_eV": 3.09, "spin_orbit_coupling_included": true, "bare_ionisation_energy_eV": 8.82, "bare_electron_affinity_eV": 4.71}, "film": {"formula": "Y3Ge4", "space_group": "Cmcm", "lattice_lengths_A": [4.066, 10.633, 14.208], "face": "(001)", "cells_in_the_ending": 1, "outer_planes_before_relaxing": "YGe, YGe at 2.2 Å", "on_the_relaxed_bare_face": "each element's outermost atom lies at a depth of 0.0 Å for Y and 0.1 Å for Ge", "note": "The lattice lengths are the unstrained crystal's, and the bare levels the strained film's.", "bare_work_function_eV": 2.77}, "fit": "4 cells of Y₃Ge₄(001) on 3 of Nb₂O₅(100), with [1-10] along [001], in 81.0 Å² and 182 atoms; the film is strained by −2.5% and −4.0% in the plane and +2.6% along its normal", "values": {"electron_barrier_eV": 0.24, "hole_barrier_eV": 3.86, "work_of_separation_J_per_m2": 1.76, "shortest_distance_across_A": 2.15, "interface_dipole_eV": -2.19}, "standard_errors": {"electron_barrier_eV": 0.2, "hole_barrier_eV": 0.2, "interface_dipole_eV": 0.2}, "definitions": {"electron_barrier_eV": "The substrate's conduction edge less the Fermi level.", "hole_barrier_eV": "The Fermi level less the substrate's valence edge.", "work_of_separation_J_per_m2": "The energy to part the interface into two relaxed slabs, with the film still strained.", "shortest_distance_across_A": "The shortest distance between an atom of the substrate and one of the film.", "interface_dipole_eV": "How far joining raises the film's levels against the substrate's, from where a common vacuum level puts them.", "standard_errors": "Rough allowances for tied endings, a field in a slab, charge in r²SCAN's bands or a semimetal's gap on the k-mesh. They aren't statistical, and leave out the method's own error."}, "search": ["the learned potential PET-MAD, with D3's dispersion, relaxed 48 placings of 3 pairs of endings, and has a work of separation of 1.98 J/m² for this one", "Nb₂O₅ ends, before relaxing and in one cell of its face, in O₂, Nb₂ at 0.8 Å, O₂ at 1.2 Å, O₂ at 2.5 Å", "Y₃Ge₄ ends, before relaxing and in one cell of its face, in YGe, YGe at 2.2 Å"], "other_endings": ["in the same DFT with Y₃Ge₄ ending in YGe, Ge at 1.5 Å, YGe at 3.0 Å, which ranks 0.34 J/m² behind: electron barrier 0.27 eV, hole barrier 3.84 eV, dipole −0.94 eV and work of separation 1.46 J/m², with a bare work function of 4.04 eV for Y₃Ge₄ and Y–O nearest across (its joined cell's furthest atom, of O, moved 1.12 Å; less sure, for charge in r²SCAN's own bands and states deep in a bare slab's gap)", "in the same DFT with Y₃Ge₄ ending in Ge, YGe at 1.5 Å, which ranks 0.85 J/m² behind: electron barrier 0.28 eV, hole barrier 3.83 eV, dipole −0.56 eV and work of separation 0.91 J/m², with a bare work function of 4.43 eV for Y₃Ge₄ and Ge–O nearest across (its joined cell's furthest atom, of Y, moved 1.14 Å; less sure, for charge in r²SCAN's own bands and states deep in a bare slab's gap)"], "bonding": "shortest distance across 2.15 Å (Y–O, the film's atom first); contacts within 1.17 times their covalent radii and 0.7 Å of both atoms' shortest: Y–O 11.1 per nm² at 2.15–2.41 Å, Ge–Nb 2.5 per nm² at 3.09–3.24 Å", "structure": {"cell_A": [[0.0, 5.545, 0.0], [-14.604, 0.0, 0.0], [0.0, 0.0, 46.08]], "symbols": "O O Nb Nb O O O O O O Nb Nb O O O O Nb Nb O O O O O O Nb Nb O O O O Nb Nb O O O O O O Nb Nb O O O O Nb Nb O O O O O O Nb Nb O O O O Nb Nb O O O O O O Nb Nb O O O O Nb Nb O O O O O O Nb Nb O O O O Nb Nb O O O O O O Nb Nb O O O O Nb Nb O O O O O O Nb Nb O O O O Nb Nb O O O O O O Nb Nb O O Ge Y Ge Y Ge Ge Y Ge Y Ge Y Ge Ge Y Ge Y Ge Y Ge Ge Y Ge Y Ge Y Ge Ge Y Ge Y Ge Y Ge Ge Y Ge Y Ge Y Ge Ge Y Ge Y Ge Y Ge Ge Y Ge Y Ge Y Ge Ge Y", "substrate_atoms": 126, "positions_from_the_learned_potential_A": [[-9.59, 5.12, 6.79], [-5.01, 2.35, 6.79], [-8.66, 3.54, 7.59], [-5.95, 0.77, 7.59], [-7.41, 2.12, 7.58], [-7.2, 4.9, 7.57], [-5.38, 0.87, 9.38], [-9.22, 3.64, 9.38], [-7.02, 2.78, 10.72], [-7.58, 0.01, 10.72], [-6.05, 1.32, 11.12], [-8.55, 4.09, 11.12], [-5.22, 4.97, 11.93], [-9.38, 2.2, 11.93], [-6.95, 1.14, 13.02], [-7.65, 3.91, 13.02], [-6.13, 4.81, 13.83], [-8.48, 2.03, 13.83], [-5.14, 3.34, 14.21], [-9.46, 0.57, 14.21], [-7.79, 2.5, 15.55], [-6.82, 5.27, 15.55], [-9.46, 4.43, 16.89], [-5.14, 1.66, 16.89], [-8.48, 2.97, 17.28], [-6.13, 0.19, 17.28], [-7.65, 1.09, 18.09], [-6.95, 3.86, 18.09], [-9.38, 2.8, 19.22], [-5.22, 0.04, 19.22], [-8.53, 0.89, 19.89], [-6.07, 3.69, 19.98], [-7.59, 4.99, 20.43], [-7.0, 2.22, 20.43], [-5.42, 4.2, 21.83], [-9.29, 1.33, 21.66], [-7.02, 0.48, 23.83], [-7.56, 3.17, 23.19], [-6.06, 4.25, 23.55], [-8.61, 1.53, 23.33], [-5.25, 2.58, 24.23], [-9.46, 5.47, 24.14], [-4.73, 5.12, 6.79], [-0.14, 2.35, 6.79], [-3.79, 3.54, 7.59], [-1.09, 0.77, 7.59], [-2.54, 2.12, 7.58], [-2.33, 4.9, 7.57], [-0.51, 0.87, 9.38], [-4.36, 3.64, 9.38], [-2.15, 2.78, 10.72], [-2.72, 0.01, 10.72], [-1.18, 1.32, 11.12], [-3.68, 4.09, 11.12], [-0.35, 4.97, 11.93], [-4.52, 2.2, 11.93], [-2.08, 1.14, 13.02], [-2.79, 3.91, 13.02], [-1.26, 4.81, 13.83], [-3.61, 2.03, 13.83], [-0.28, 3.34, 14.21], [-4.59, 0.57, 14.21], [-2.92, 2.5, 15.55], [-1.95, 5.27, 15.55], [-4.59, 4.43, 16.89], [-0.28, 1.66, 16.89], [-3.61, 2.97, 17.28], [-1.26, 0.19, 17.28], [-2.79, 1.09, 18.09], [-2.08, 3.86, 18.09], [-4.52, 2.81, 19.24], [-0.36, 0.04, 19.21], [-3.67, 0.9, 19.97], [-1.22, 3.66, 19.89], [-2.72, 4.98, 20.41], [-2.14, 2.21, 20.43], [-0.47, 4.22, 21.64], [-4.28, 1.22, 21.84], [-2.28, 0.2, 23.94], [-2.7, 3.07, 23.29], [-1.14, 4.24, 23.33], [-3.74, 1.53, 23.57], [-0.31, 2.81, 24.31], [-4.7, 5.41, 24.68], [-14.46, 5.12, 6.79], [-9.88, 2.35, 6.79], [-13.53, 3.54, 7.59], [-10.82, 0.77, 7.59], [-12.27, 2.12, 7.58], [-12.07, 4.9, 7.57], [-10.25, 0.87, 9.38], [-14.09, 3.64, 9.38], [-11.89, 2.78, 10.72], [-12.45, 0.01, 10.72], [-10.92, 1.32, 11.12], [-13.42, 4.09, 11.12], [-10.09, 4.97, 11.93], [-14.25, 2.2, 11.93], [-11.82, 1.14, 13.02], [-12.52, 3.91, 13.02], [-11.0, 4.81, 13.83], [-13.35, 2.03, 13.83], [-10.01, 3.34, 14.21], [-14.33, 0.57, 14.21], [-12.66, 2.5, 15.55], [-11.68, 5.27, 15.55], [-14.33, 4.43, 16.89], [-10.01, 1.66, 16.89], [-13.35, 2.97, 17.28], [-11.0, 0.19, 17.28], [-12.52, 1.09, 18.09], [-11.82, 3.86, 18.09], [-14.26, 2.79, 19.2], [-10.09, 0.01, 19.22], [-13.4, 0.91, 19.95], [-10.94, 3.67, 19.98], [-12.46, 5.0, 20.41], [-11.89, 2.2, 20.38], [-10.42, 4.0, 21.86], [-14.02, 1.5, 21.8], [-11.95, 0.35, 23.33], [-12.4, 3.07, 24.15], [-10.85, 4.34, 23.64], [-13.46, 1.47, 23.54], [-9.85, 2.6, 24.33], [-14.3, 5.34, 24.16], [-4.92, 4.81, 39.29], [-7.53, 3.4, 38.17], [-10.14, 2.0, 37.91], [-8.59, 0.59, 35.87], [-9.57, 3.51, 35.94], [-10.15, 1.98, 33.86], [-7.55, 3.34, 33.65], [-5.1, 4.31, 32.27], [-9.96, 2.5, 30.84], [-7.35, 3.85, 30.67], [-8.91, 5.2, 28.6], [-7.83, 2.31, 28.51], [-7.38, 3.85, 26.56], [-9.99, 2.49, 26.5], [-8.57, 0.65, 39.29], [-11.18, 4.79, 38.17], [-13.8, 3.39, 37.91], [-12.24, 1.98, 35.87], [-13.22, 4.9, 35.94], [-13.8, 3.37, 33.86], [-11.2, 4.72, 33.65], [-8.75, 0.15, 32.27], [-13.6, 3.9, 30.92], [-11.01, 5.25, 30.66], [-12.64, 1.07, 28.6], [-11.69, 3.76, 28.56], [-11.05, 5.2, 26.6], [-13.66, 3.97, 25.91], [-12.22, 2.04, 39.29], [-0.22, 0.63, 38.17], [-2.84, 4.77, 37.91], [-1.29, 3.36, 35.87], [-2.27, 0.74, 35.94], [-2.85, 4.75, 33.86], [-0.25, 0.57, 33.65], [-12.41, 1.54, 32.27], [-2.66, 5.28, 30.88], [-0.04, 1.08, 30.73], [-1.59, 2.49, 28.75], [-0.63, 5.14, 28.6], [-0.21, 1.09, 26.71], [-2.84, 5.29, 26.19], [-1.26, 3.42, 39.29], [-3.88, 2.02, 38.17], [-6.49, 0.61, 37.91], [-4.94, 4.75, 35.87], [-5.92, 2.12, 35.94], [-6.5, 0.59, 33.86], [-3.9, 1.95, 33.65], [-1.45, 2.93, 32.27], [-6.3, 1.11, 30.88], [-3.73, 2.49, 30.7], [-5.27, 3.83, 28.6], [-4.29, 0.97, 28.51], [-3.53, 2.47, 26.66], [-6.11, 1.19, 25.93]], "relaxed_positions_A": [[-9.59, 5.12, 6.79], [-5.01, 2.35, 6.79], [-8.66, 3.54, 7.59], [-5.95, 0.77, 7.59], [-7.41, 2.12, 7.58], [-7.2, 4.9, 7.57], [-5.38, 0.87, 9.38], [-9.22, 3.64, 9.38], [-7.02, 2.78, 10.72], [-7.58, 0.01, 10.72], [-6.05, 1.32, 11.12], [-8.55, 4.09, 11.12], [-5.22, 4.97, 11.93], [-9.38, 2.2, 11.93], [-6.95, 1.14, 13.02], [-7.65, 3.91, 13.02], [-6.13, 4.81, 13.83], [-8.48, 2.03, 13.83], [-5.14, 3.34, 14.21], [-9.46, 0.57, 14.21], [-7.79, 2.5, 15.55], [-6.82, 5.27, 15.55], [-9.46, 4.43, 16.89], [-5.14, 1.66, 16.89], [-8.48, 2.97, 17.28], [-6.13, 0.19, 17.28], [-7.65, 1.09, 18.09], [-6.95, 3.86, 18.09], [-9.37, 2.81, 19.2], [-5.22, 0.05, 19.19], [-8.54, 0.93, 19.92], [-6.05, 3.73, 20.01], [-7.57, 5.02, 20.41], [-7.01, 2.25, 20.42], [-5.39, 4.19, 21.82], [-9.3, 1.31, 21.67], [-7.02, 0.5, 23.82], [-7.56, 3.22, 23.18], [-6.04, 4.28, 23.56], [-8.58, 1.58, 23.34], [-5.26, 2.58, 24.24], [-9.46, 5.52, 24.19], [-4.73, 5.12, 6.79], [-0.14, 2.35, 6.79], [-3.79, 3.54, 7.59], [-1.09, 0.77, 7.59], [-2.54, 2.12, 7.58], [-2.33, 4.9, 7.57], [-0.51, 0.87, 9.38], [-4.36, 3.64, 9.38], [-2.15, 2.78, 10.72], [-2.72, 0.01, 10.72], [-1.18, 1.32, 11.12], [-3.68, 4.09, 11.12], [-0.35, 4.97, 11.93], [-4.52, 2.2, 11.93], [-2.08, 1.14, 13.02], [-2.79, 3.91, 13.02], [-1.26, 4.81, 13.83], [-3.61, 2.03, 13.83], [-0.28, 3.34, 14.21], [-4.59, 0.57, 14.21], [-2.92, 2.5, 15.55], [-1.95, 5.27, 15.55], [-4.59, 4.43, 16.89], [-0.28, 1.66, 16.89], [-3.61, 2.97, 17.28], [-1.26, 0.19, 17.28], [-2.79, 1.09, 18.09], [-2.08, 3.86, 18.09], [-4.51, 2.82, 19.21], [-0.35, 0.05, 19.18], [-3.69, 0.94, 20.01], [-1.2, 3.69, 19.91], [-2.71, 5.01, 20.38], [-2.16, 2.24, 20.42], [-0.49, 4.27, 21.63], [-4.29, 1.21, 21.86], [-2.3, 0.23, 23.98], [-2.71, 3.1, 23.28], [-1.15, 4.28, 23.35], [-3.74, 1.57, 23.6], [-0.31, 2.86, 24.28], [-4.72, 5.39, 24.7], [-14.46, 5.12, 6.79], [-9.88, 2.35, 6.79], [-13.53, 3.54, 7.59], [-10.82, 0.77, 7.59], [-12.27, 2.12, 7.58], [-12.07, 4.9, 7.57], [-10.25, 0.87, 9.38], [-14.09, 3.64, 9.38], [-11.89, 2.78, 10.72], [-12.45, 0.01, 10.72], [-10.92, 1.32, 11.12], [-13.42, 4.09, 11.12], [-10.09, 4.97, 11.93], [-14.25, 2.2, 11.93], [-11.82, 1.14, 13.02], [-12.52, 3.91, 13.02], [-11.0, 4.81, 13.83], [-13.35, 2.03, 13.83], [-10.01, 3.34, 14.21], [-14.33, 0.57, 14.21], [-12.66, 2.5, 15.55], [-11.68, 5.27, 15.55], [-14.33, 4.43, 16.89], [-10.01, 1.66, 16.89], [-13.35, 2.97, 17.28], [-11.0, 0.19, 17.28], [-12.52, 1.09, 18.09], [-11.82, 3.86, 18.09], [-14.26, 2.8, 19.18], [-10.09, 0.01, 19.19], [-13.41, 0.94, 19.98], [-10.91, 3.71, 20.03], [-12.45, 5.02, 20.41], [-11.9, 2.23, 20.35], [-10.39, 4.01, 21.86], [-14.0, 1.52, 21.78], [-11.92, 0.4, 23.31], [-12.38, 3.1, 24.16], [-10.83, 4.39, 23.67], [-13.42, 1.5, 23.55], [-9.83, 2.63, 24.33], [-14.29, 5.39, 24.12], [-4.93, 4.78, 39.31], [-7.54, 3.37, 38.19], [-10.16, 1.97, 37.93], [-8.61, 0.56, 35.89], [-9.59, 3.48, 35.95], [-10.17, 1.95, 33.88], [-7.57, 3.3, 33.67], [-5.12, 4.28, 32.28], [-9.96, 2.5, 30.89], [-7.36, 3.84, 30.68], [-8.91, 5.23, 28.65], [-7.83, 2.32, 28.52], [-7.39, 3.84, 26.58], [-10.0, 2.46, 26.47], [-8.59, 0.62, 39.31], [-11.2, 4.76, 38.19], [-13.81, 3.35, 37.93], [-12.26, 1.94, 35.89], [-13.24, 4.86, 35.95], [-13.82, 3.33, 33.88], [-11.22, 4.69, 33.67], [-8.77, 0.12, 32.28], [-13.61, 3.89, 30.95], [-11.01, 5.24, 30.69], [-12.63, 1.08, 28.66], [-11.68, 3.75, 28.57], [-11.04, 5.18, 26.65], [-13.67, 3.99, 25.91], [-12.24, 2.0, 39.31], [-0.24, 0.6, 38.19], [-2.86, 4.74, 37.93], [-1.31, 3.33, 35.89], [-2.29, 0.7, 35.95], [-2.87, 4.72, 33.88], [-0.27, 0.53, 33.67], [-12.42, 1.51, 32.28], [-2.66, 5.29, 30.94], [-0.05, 1.08, 30.74], [-1.58, 2.51, 28.77], [-0.63, 5.16, 28.62], [-0.21, 1.07, 26.72], [-2.86, 5.3, 26.21], [-1.28, 3.39, 39.31], [-3.89, 1.98, 38.19], [-6.51, 0.58, 37.93], [-4.96, 4.71, 35.89], [-5.94, 2.09, 35.95], [-6.52, 0.56, 33.88], [-3.92, 1.92, 33.67], [-1.47, 2.89, 32.28], [-6.3, 1.11, 30.92], [-3.72, 2.48, 30.72], [-5.26, 3.87, 28.66], [-4.27, 0.99, 28.55], [-3.57, 2.48, 26.7], [-6.12, 1.19, 25.94]], "largest_force_eV_per_A": 0.035}, "notes_on_the_results": {"warnings": ["Alone, the slab of Nb₂O₅ has states deep in its gap, as a face that isn't fully reconstructed does. Its bare levels, the dipole and the work may therefore be far from a real surface's, and so may the line-up where the crystals hardly bond.", "The Fermi level has reached r²SCAN's own conduction band, whose carriers hold it back, so the barriers are less sure. The edges are read just behind the relaxed atoms."]}, "run_times": ["structure search with the learned potential PET-MAD and D3 (182 atoms): 488 s on 16 vCPUs (AMD EPYC).", "r²SCAN+rVV10 potentials and edges of a bulk crystal in our DFT code (14 atoms): 8 s on 16 vCPUs (Intel Xeon).", "HSE06 band edges of a bulk crystal in our DFT code (14 atoms): 19 s on 16 vCPUs (Intel Xeon).", "r²SCAN+rVV10 relaxation of a slab in our DFT code, 7 runs (56 to 182 atoms): 98 to 1,510 s each on 16 vCPUs (Intel Xeon).", "r²SCAN+rVV10 single point of a slab in our DFT code, 7 runs (56 to 182 atoms): 43 to 531 s each on 16 vCPUs (Intel Xeon)."]}